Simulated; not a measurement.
{"series": "Core-level shifts of F in quartz-type GeO₂", "what_changes": "its site, its partner and the charge", "about": "These values are gathered from the members' own records, and the series may have further members that aren't given here. A pair of members is compared in the methods that have both. The methods disagree on it if two put it in opposite orders, each by more than any stated margin, and it's otherwise too close to tell if one is within that margin. Signs are counted likewise. A percentage is null where the mean size is within the margin. Agreement between methods doesn't show that they're right.", "quantities": [{"quantity": "its F 1s shift, against the line of F_O(+1) in the same crystal, in eV", "methods_and_checks": ["Each is a ΔSCF shift in VASP, with a whole core hole, on r²SCAN's structure in a cell of 126 sites, and is positive for a higher binding energy. A small v is a vacancy. This method missed its lab check: r²SCAN's shifts of hosts' atoms were a mean 56% off those measured for the same bonds at surfaces, at interfaces and in films, mostly too large at charged defects and too small at neutral ones, and its shifts of guests were 89% off. That of Si–H in silicon had the wrong sign, and no metal's line was checked."], "members": [{"member": "Al_Ge–F_O(0)", "note": "The F has 1 Ge at 1.82 Å and 1 Al at 1.87 Å.", "r²SCAN": -0.62, "HSE06": -0.67, "PBEsol": -0.58}, {"member": "F_O(-1)", "note": "The F has 1 Ge at 1.88 Å.", "r²SCAN": -5.04, "HSE06": -5.17, "PBEsol": -4.86}, {"member": "F_O–F_O(0), its first F", "note": "The F has 1 Ge at 1.78 Å.", "r²SCAN": -3.28, "HSE06": -3.37, "PBEsol": -3.14}, {"member": "F_O–F_O(0), its second F", "note": "The F has 1 Ge at 1.77 Å.", "r²SCAN": -2.13, "HSE06": -2.16, "PBEsol": -2.04}, {"member": "F_O–H_i(0)", "note": "The F has 1 Ge at 1.75 Å.", "r²SCAN": -2.83, "HSE06": -2.87, "PBEsol": -2.69}, {"member": "F_O–Hf_Ge(+1)", "note": "The F has 1 Ge at 1.73 Å.", "r²SCAN": -2.13, "HSE06": -2.18, "PBEsol": -2.01}, {"member": "F_O–Si_Ge(+1)", "note": "The F has 1 Si at 1.59 Å.", "r²SCAN": -1.38, "HSE06": -1.45, "PBEsol": -1.28}, {"member": "F_O–Y_Ge(-2)", "note": "The F has 1 Ge at 1.97 Å, 1 Y at 2.23 Å and 3 O at 2.44 to 2.51 Å.", "r²SCAN": -4.71, "HSE06": -4.82, "PBEsol": -4.53}, {"member": "F_O–Y_Ge(0)", "note": "The F has 1 Ge at 1.82 Å and 1 Y at 2.21 Å.", "r²SCAN": -1.31, "HSE06": -1.33, "PBEsol": -1.26}, {"member": "F_O–v_Ge(-1)", "note": "The F has 1 Ge at 1.72 Å.", "r²SCAN": -3.14, "HSE06": -3.19, "PBEsol": -2.99}, {"member": "F_O–v_Ge(-3)", "note": "The F has 1 Ge at 1.72 Å. In r²SCAN the core levels of the atoms far from F_O–v_Ge(-3) scatter by 0.18 eV, so its alignment is less sure, and any error in that moves all its shifts alike.", "r²SCAN": -3.93, "HSE06": -3.96, "PBEsol": -3.78}, {"member": "F_O–v_O(+1)", "note": "The F has 1 Ge at 1.74 Å.", "r²SCAN": -1.93, "HSE06": -1.96, "PBEsol": -1.82}, {"member": "F_O–v_O(-1)", "note": "The F has 2 Ge at 2.05 to 2.07 Å and 2 O at 2.65 to 2.66 Å.", "r²SCAN": -4.35, "HSE06": -4.47, "PBEsol": -4.21}], "agreement": {"margin": 0.1, "all methods": {"on_each_member's_sign": {"agree": 13, "disagree": 0}, "on_each_pair's_order": {"agree": 76, "disagree": 0, "too_close_to_tell": 2}}, "HSE06 against r²SCAN": {"on_each_member's_sign": {"agree": 13, "disagree": 0}, "on_each_pair's_order": {"agree": 76, "disagree": 0, "too_close_to_tell": 2}, "mean_difference": -0.0631, "mean_absolute_difference_as_percent_of_the_mean_size": 2.2, "mean_absolute_difference_in_changes_between_members_as_percent_of_their_mean_size": 2.6}, "PBEsol against r²SCAN": {"on_each_member's_sign": {"agree": 13, "disagree": 0}, "on_each_pair's_order": {"agree": 76, "disagree": 0, "too_close_to_tell": 2}, "mean_difference": 0.122, "mean_absolute_difference_as_percent_of_the_mean_size": 4.3, "mean_absolute_difference_in_changes_between_members_as_percent_of_their_mean_size": 3.0}}}]}